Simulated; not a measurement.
{"property": "how strain changes a point defect's energies", "host": "zinc-blende AlAs", "formula": "AlAs", "defect": "O on a site of As paired with a vacancy of Al", "symbol": "O_As–v_Al", "method": "Plane-wave PAW DFT, in a supercell of 256 sites with one k-point away from Γ, Gaussian smearing of 0.01 eV and no symmetry, at 0 K and without vibrations, dispersion or spin–orbit coupling. Each charge starts from its own lowest site, structure and spin, which a search of many sites, rebonded shapes and random moves had found in r²SCAN and HSE06, without strain and with an older build. Other low shapes or spins were tried again here, and any that came lower was taken. HSE06 relaxed the atoms to 0.005 eV/Å without strain, and to 0.01 at each strain of the series. DD-r²SCAN and r²SCAN each moved the atoms again, without strain. Each method has its own lattice and elastic constants, and its cutoff's middle is 510 eV in HSE06, 570 eV in DD-r²SCAN and 570 eV in r²SCAN. DD-r²SCAN is a dielectric-dependent global hybrid on r²SCAN, whose 12.1% of exact exchange is the inverse of r²SCAN's optical permittivity. G₀W₀ gives only the slope of the host's gap, on r²SCAN's orbitals and lattice and among 6×6×6 k-points. Each relaxed cell was searched for lower electronic states, with an open shell's net spin held. A strained one starts from the unstrained structure and magnetic order, so another form may come lower under strain. Dipoles come from the stress less the perfect supercell's, averaged over the defect's own symmetry. Charged formation energies have Kumagai and Oba's correction, with r²SCAN's static permittivity and its slope in the strain. Their dipoles take the band edge's own slope, in place of the program's estimated offset.", "known_error": "Against measurements, and as a share of their mean size, HSE06 missed the volumes of 12 dopants in Si, Ge, GaAs and diamond by 20% on average, the pressure shifts of 16 levels in Si, Ge, GaAs and InP by 19%, and the traceless dipoles of 6 defects in Si and diamond by 26%, with every clear sign right. Most of those levels' shifts are largely the band's own. No other host was checked, and so no oxide or nitride.", "definitions": "Strain and stress are positive in tension. The conventional cell's a lies along x and its b in the plane of x and y, and tensors are listed as xx, yy, zz, yz, xz and xy. The elastic dipole is minus the formation energy's slope in the strain, with the atoms' chemical potentials fixed. The relaxation volume is that energy's slope in the pressure, where 1 Å³ is 6.24 meV/GPa. It's the crystal's change of volume at a fixed number of sites. An atom's listed neighbours are only its nearest, and may leave out bonds that are over about a tenth longer. So these volumes and the series leave out the new site that a vacancy's atom may take elsewhere, which its formation volume and enthalpy would include. A charged defect's values depend on where its electrons go, and have the Fermi level tied to the valence band's top unless they name the conduction band. Where a strain splits either edge, dipoles and slopes take its mean, while the series takes the highest valence state and the lowest conduction one. Under biaxial strain the crystal is a film on the named plane with a free face, and under uniaxial stress a bar along the named direction with free sides, both by linear elasticity. Slopes are for the printed orientation under each equivalent plane or direction. The series takes at each sign the one that lowers the energy most, as if the defect could turn. Each charge is oriented and turned by itself, so the difference of two charges' printed slopes needn't be a level's.", "notes": ["At the charge 0: Another spin lay close in the search, so the spin is uncertain.", "By the search it can also take the charge +1, at which it wasn't strained.", "At a biaxial strain of -2% in HSE06, the charge -1 may have changed its form, as an atom moved 0.33 Å and its spin moved."], "host_crystal": {"space_group": "F-43m", "a_b_c_Å": {"HSE06": [5.682, 5.682, 5.682], "DD-r²SCAN": [5.667, 5.667, 5.667], "r²SCAN": [5.679, 5.679, 5.679]}, "volume_per_atom_Å3": {"HSE06": 22.94, "DD-r²SCAN": 22.76, "r²SCAN": 22.89}, "bulk_modulus_GPa": {"HSE06": 76, "DD-r²SCAN": 78, "r²SCAN": 76}, "elastic_constants_in_HSE06_GPa": {"C11": 116, "C12": 55, "C44": 57}, "band_gap_eV": {"HSE06": 2.09, "DD-r²SCAN": 2.34, "r²SCAN": 1.81}, "gap_under_pressure_meV_per_GPa": {"HSE06": -20.7, "DD-r²SCAN": -18.4, "r²SCAN": -19.6, "G₀W₀": -13.2}, "dipole_to_add_per_unit_charge_for_the_conduction_band_in_HSE06_eV": [-1.6, -1.6, -1.6, 0.0, 0.0, 0.0]}, "states": [{"charge": 0, "net_spin_μB": 2, "structure_in_HSE06": {"point_group_within_0.04_Å": "3m", "in_words": "One O has 3 Al at 1.91 Å, and lies 0.63 Å from a site of As, which in the perfect crystal has 4 neighbours at a mean 2.46 Å. A site of Al, which in the perfect crystal has 4 neighbours at a mean 2.46 Å, is empty, with 3 As at 2.34 to 2.35 Å and 1 O at 3.09 Å from its middle. The host's other largest moves are Al by 0.42 Å, Al by 0.42 Å and Al by 0.42 Å. The largest moments, in μB, are 0.44 on As, 0.43 on As and 0.42 on As.", "nearest_atoms_Å": ["O 0.89 0.89 -0.89", "Al -0.53 1.80 -1.80", "Al 1.80 1.80 0.53", "Al 1.80 -0.53 -1.80", "As -2.27 -2.27 -0.39", "As -2.28 0.40 2.28", "As 0.40 -2.28 2.28"]}, "Bader_charges_and_volumes_in_HSE06": "O -1.77 e and 21.5 Å³; the perfect host's Al +2.07 e and 7.4 Å³; the perfect host's As -2.07 e and 38.5 Å³", "elastic_dipole_eV": {"HSE06": [-14.7, -14.7, -14.7, -5.8, -5.8, 5.8], "DD-r²SCAN": [-14.4, -14.4, -14.9, -5.9, -5.9, 5.5], "r²SCAN": [-14.4, -14.4, -14.4, -5.6, -5.6, 5.6]}, "relaxation_volume_Å3": {"HSE06": -31.2, "DD-r²SCAN": -30.0, "r²SCAN": -30.4}, "slopes_of_the_formation_energy": {"meV_per_%_of_biaxial_strain": {"(0 0 1), (0 1 0), (1 0 0)": {"HSE06": 154, "DD-r²SCAN": 153, "r²SCAN": 151}}, "meV_per_%_of_strain_under_uniaxial_stress": {"[1 1 0], [1 0 -1], [0 1 -1]": {"HSE06": 16, "DD-r²SCAN": 17, "r²SCAN": 17}, "[1 -1 0], [0 1 1], [1 0 1]": {"HSE06": 135, "DD-r²SCAN": 134, "r²SCAN": 132}}}}, {"charge": -1, "net_spin_μB": 1, "structure_in_HSE06": {"point_group_within_0.04_Å": "m", "in_words": "One O has 3 Al at 1.91 Å, and lies 0.62 Å from a site of As, which in the perfect crystal has 4 neighbours at a mean 2.46 Å. A site of Al, which in the perfect crystal has 4 neighbours at a mean 2.46 Å, is empty, with 2 As at 2.19 Å, 1 As at 2.51 Å and 1 O at 3.08 Å from its middle. The host's other largest moves are Al by 0.43 Å, Al by 0.43 Å and Al by 0.41 Å. The largest moments, in μB, are 0.56 on As.", "nearest_atoms_Å": ["O 0.89 0.89 -0.89", "Al -0.54 1.80 -1.77", "Al 1.79 1.79 0.55", "Al 1.80 -0.54 -1.77", "As -2.21 0.34 2.12", "As 0.34 -2.21 2.12", "As -2.37 -2.37 -0.51"]}, "Bader_charges_and_volumes_in_HSE06": "O -1.77 e and 21.2 Å³", "elastic_dipole_eV": {"HSE06": [-14.7, -14.7, -17.1, -5.2, -5.2, 2.6], "DD-r²SCAN": [-14.6, -14.6, -17.2, -5.2, -5.2, 2.5], "r²SCAN": [-14.5, -14.5, -17.0, -5.2, -5.2, 2.4]}, "relaxation_volume_Å3": {"HSE06": -32.8, "DD-r²SCAN": -31.8, "r²SCAN": -32.5}, "relaxation_volume_with_the_Fermi_level_at_the_conduction_band_Å3": {"HSE06": -29.4, "DD-r²SCAN": -28.8, "r²SCAN": -29.3}, "slopes_of_the_formation_energy": {"meV_per_%_of_biaxial_strain": {"(0 0 1)": {"HSE06": 131, "DD-r²SCAN": 130, "r²SCAN": 128}, "(0 1 0), (1 0 0)": {"HSE06": 178, "DD-r²SCAN": 179, "r²SCAN": 178}}, "meV_per_%_of_strain_under_uniaxial_stress": {"[1 1 0]": {"HSE06": 37, "DD-r²SCAN": 38, "r²SCAN": 38}, "[1 -1 0]": {"HSE06": 91, "DD-r²SCAN": 90, "r²SCAN": 88}, "[1 0 -1], [0 1 -1]": {"HSE06": 34, "DD-r²SCAN": 35, "r²SCAN": 35}, "[0 1 1], [1 0 1]": {"HSE06": 140, "DD-r²SCAN": 141, "r²SCAN": 140}}}}, {"charge": -2, "net_spin_μB": 0, "structure_in_HSE06": {"point_group_within_0.04_Å": "3m", "in_words": "One O has 3 Al at 1.91 Å, and lies 0.61 Å from a site of As, which in the perfect crystal has 4 neighbours at a mean 2.46 Å. A site of Al, which in the perfect crystal has 4 neighbours at a mean 2.46 Å, is empty, with 3 As at 2.21 Å and 1 O at 3.08 Å from its middle. The host's other largest moves are Al by 0.42 Å, Al by 0.42 Å and Al by 0.42 Å.", "nearest_atoms_Å": ["O 0.89 -0.89 0.89", "Al -0.55 -1.77 1.77", "Al 1.77 0.55 1.77", "Al 1.77 -1.77 -0.56", "As 0.38 2.17 -2.17", "As -2.17 2.17 0.38", "As -2.17 -0.38 -2.17"]}, "Bader_charges_and_volumes_in_HSE06": "O -1.77 e and 21.0 Å³", "elastic_dipole_eV": {"HSE06": [-16.1, -16.1, -16.1, -3.1, 3.1, -3.1], "DD-r²SCAN": [-16.0, -16.0, -16.0, -3.0, 3.0, -3.0], "r²SCAN": [-15.7, -15.7, -15.7, -2.9, 2.9, -2.9]}, "relaxation_volume_Å3": {"HSE06": -34.1, "DD-r²SCAN": -32.9, "r²SCAN": -33.3}, "relaxation_volume_with_the_Fermi_level_at_the_conduction_band_Å3": {"HSE06": -27.4, "DD-r²SCAN": -27.0, "r²SCAN": -27.0}, "slopes_of_the_formation_energy": {"meV_per_%_of_biaxial_strain": {"(0 0 1), (0 1 0), (1 0 0)": {"HSE06": 169, "DD-r²SCAN": 168, "r²SCAN": 165}}, "meV_per_%_of_strain_under_uniaxial_stress": {"[1 1 0], [1 0 -1], [0 1 1]": {"HSE06": 114, "DD-r²SCAN": 113, "r²SCAN": 111}, "[1 -1 0], [0 1 -1], [1 0 1]": {"HSE06": 51, "DD-r²SCAN": 52, "r²SCAN": 52}}}}], "levels": [{"transition": "(0/-1)", "above_the_valence_band_eV": {"HSE06": 0.71, "DD-r²SCAN": 0.81, "r²SCAN": 0.54}, "growth_of_its_distance_from_the_valence_band_meV_per_GPa": {"HSE06": -10, "DD-r²SCAN": -11, "r²SCAN": -13}, "growth_of_its_distance_from_the_conduction_band_meV_per_GPa": {"HSE06": -11, "DD-r²SCAN": -7, "r²SCAN": -7}}, {"transition": "(-1/-2)", "above_the_valence_band_eV": {"HSE06": 1.06, "DD-r²SCAN": 1.18, "r²SCAN": 0.88}, "growth_of_its_distance_from_the_valence_band_meV_per_GPa": {"HSE06": -8, "DD-r²SCAN": -7, "r²SCAN": -5}, "growth_of_its_distance_from_the_conduction_band_meV_per_GPa": {"HSE06": -13, "DD-r²SCAN": -11, "r²SCAN": -14}}], "agreement_of_the_methods": "Each of the defect's volumes and slopes has 3 methods. Of the 21 that aren't close to zero, they agree on every sign, and their range is a median 3% of the largest size. They agree on the order of the charges' volumes.", "series_in_HSE06": {"hydrostatic_pressure": {"volume_change_%": [-1.5, 0.0, 1.5], "pressure_GPa": [1.17, 0.0, -1.1], "band_gap_eV": [2.067, 2.091, 2.115], "charge_0": {"change_in_formation_energy_meV": [-235, 0, 208], "mean_distance_from_O_to_its_3_nearest_Al_Å": [1.902, 1.912, 1.921], "mean_distance_from_an_empty_site_of_Al_to_its_neighbours_Å": [2.481, 2.533, 2.584]}, "charge_-1": {"change_in_formation_energy_meV": [-246, 0, 220], "mean_distance_from_O_to_its_3_nearest_Al_Å": [1.902, 1.911, 1.92], "mean_distance_from_an_empty_site_of_Al_to_its_neighbours_Å": [2.447, 2.492, 2.538]}, "charge_-2": {"change_in_formation_energy_meV": [-255, 0, 232], "mean_distance_from_O_to_its_3_nearest_Al_Å": [1.902, 1.911, 1.92], "mean_distance_from_an_empty_site_of_Al_to_its_neighbours_Å": [2.389, 2.425, 2.462]}, "(0/-1)_above_the_valence_band_eV": [0.701, 0.713, 0.725], "(-1/-2)_above_the_valence_band_eV": [1.048, 1.057, 1.069]}, "biaxial_strain_on_(0 0 1)_unless_another_is_named": {"strain_%": [-2.0, -1.0, 0.0, 1.0, 2.0], "stress_GPa": [-2.53, -1.23, 0.0, 1.15, 2.24], "volume_change_per_unit_strain": 1.05, "band_gap_eV": [1.917, 2.006, 2.091, 1.98, 1.877], "rise_of_the_valence_top_beyond_its_mean_slope_meV": [78, 36, 0, 64, 128], "what_spin–orbit_coupling_would_add_to_that_rise_meV": [1, 0, 0, -26, -43], "charge_0": {"change_in_formation_energy_meV": [-389, -176, 0, 133, 236], "mean_distance_from_O_to_its_3_nearest_Al_Å": [1.899, 1.905, 1.912, 1.918, 1.925], "mean_distance_from_an_empty_site_of_Al_to_its_neighbours_Å": [2.472, 2.502, 2.533, 2.582, 2.625]}, "charge_-1": {"plane": ["(0 1 0)", "(0 1 0)", null, "(0 0 1)", "(0 0 1)"], "change_in_formation_energy_meV": [-542, -236, 0, 57, 96], "mean_distance_from_O_to_its_3_nearest_Al_Å": [1.898, 1.905, 1.911, 1.917, 1.923], "mean_distance_from_an_empty_site_of_Al_to_its_neighbours_Å": [2.394, 2.451, 2.492, 2.52, 2.548]}, "charge_-2": {"change_in_formation_energy_meV": [-546, -255, 0, 29, 37], "mean_distance_from_O_to_its_3_nearest_Al_Å": [1.899, 1.905, 1.911, 1.917, 1.924], "mean_distance_from_an_empty_site_of_Al_to_its_neighbours_Å": [2.375, 2.4, 2.425, 2.451, 2.479]}, "(0/-1)_above_the_valence_band_eV": [0.56, 0.652, 0.713, 0.637, 0.573], "(-1/-2)_above_the_valence_band_eV": [1.053, 1.039, 1.057, 1.029, 0.998]}, "uniaxial_stress_along_[1 1 0]_unless_another_is_named": {"strain_%": [-1.0, 0.0, 1.0], "stress_GPa": [-1.19, 0.0, 1.14], "volume_change_per_unit_strain": 0.51, "band_gap_eV": [2.005, 2.091, 2.03], "rise_of_the_valence_top_beyond_its_mean_slope_meV": [62, 0, 31], "what_spin–orbit_coupling_would_add_to_that_rise_meV": [-24, 0, -2], "charge_0": {"direction": ["[1 -1 0]", null, "[1 1 0]"], "change_in_formation_energy_meV": [-148, 0, 12], "mean_distance_from_O_to_its_3_nearest_Al_Å": [1.907, 1.912, 1.913], "mean_distance_from_an_empty_site_of_Al_to_its_neighbours_Å": [2.519, 2.533, 2.55]}, "charge_-1": {"direction": ["[0 1 1]", null, "[1 0 -1]"], "change_in_formation_energy_meV": [-215, 0, -2], "mean_distance_from_O_to_its_3_nearest_Al_Å": [1.907, 1.911, 1.913], "mean_distance_from_an_empty_site_of_Al_to_its_neighbours_Å": [2.469, 2.492, 2.508]}, "charge_-2": {"direction": ["[1 1 0]", null, "[1 -1 0]"], "change_in_formation_energy_meV": [-242, 0, -16], "mean_distance_from_O_to_its_3_nearest_Al_Å": [1.907, 1.911, 1.913], "mean_distance_from_an_empty_site_of_Al_to_its_neighbours_Å": [2.416, 2.425, 2.44]}, "(0/-1)_above_the_valence_band_eV": [0.646, 0.713, 0.699], "(-1/-2)_above_the_valence_band_eV": [1.03, 1.057, 1.043]}}, "run_times": ["r²SCAN relaxation and search for lower states of the perfect supercell, in the DFT code (256 atoms): 209 s on 32 vCPUs (AMD EPYC).", "r²SCAN relaxation, in the DFT code, 2 runs (255 atoms): 320 to 709 s each on 32 vCPUs (AMD EPYC 9755).", "HSE06 relaxation and search for lower states of the perfect supercell, in the DFT code (256 atoms): 82 s on one H200.", "HSE06 relaxation, in the DFT code, 2 runs (255 atoms): 40 to 51 s each on one H100.", "HSE06 relaxation and search for lower states, in the DFT code, 3 runs (255 atoms): 93 to 116 s each on one H100.", "HSE06 relaxations and searches for lower states under strain of the perfect supercell, in the DFT code, 6 runs (256 atoms): 155 to 293 s each on one H200.", "HSE06 relaxations and searches for lower states under strain of the perfect supercell, in the DFT code (256 atoms): 311 s on one H100.", "HSE06 relaxations and searches for lower states under strain, in the DFT code, 3 runs (255 atoms): 667 to 745 s each on one H100.", "DD-r²SCAN relaxation and search for lower states of the perfect supercell, in the DFT code (256 atoms): 118 s on one H200.", "DD-r²SCAN relaxation and search for lower states, in the DFT code, 3 runs (255 atoms): 121 to 248 s each on one H100.", "r²SCAN relaxation and search for lower states, in the DFT code, 3 runs (255 atoms): 486 to 1,078 s each on 32 vCPUs (AMD EPYC 9755)."]}